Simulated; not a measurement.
{"formula": "Ca3Au4Zn4", "space_group": "Immm", "property": "plasma frequency and Fermi velocity", "method": {"name": "r²SCAN", "program": "The DFT code and BoltzTraP2 26.3.1", "known_error": "In our tests on 28 metals, its plasma frequencies missed the measured ones by 13% in the median and were mostly too high, most of all in the magnets Fe and FeSn, at 1.7 and 2.6 times the measured."}, "notes": ["BoltzTraP2 interpolated the bands from 1104 irreducible k-points. The sums over the Fermi surface are at 300 K, without spin–orbit coupling. The plasma frequency is Drude's, unscreened. All electrons are taken to have one mean free path λ, which isn't calculated. Correlations that make electrons heavier are left out."], "caution": "The crystal's structure or ground state is in some doubt; see the notes after the results.", "values": {"plasma_frequency_eV": 4.37, "rms_fermi_velocity_1e5_m_per_s": 5.96, "resistivity_times_mean_free_path_1e-16_ohm_m2": 17.1, "lowest_plasma_frequency_eV": 3.85, "highest_plasma_frequency_eV": 5.14, "resistivity_times_mean_free_path_along_best_axis_1e-16_ohm_m2": 12.7, "resistivity_times_mean_free_path_along_worst_axis_1e-16_ohm_m2": 20.7}, "structure": {"cell": {"a": 4.293, "b": 7.285, "c": 14.35}, "sites": [["Ca", "2a", 0, 0, 0], ["Ca", "4j", 0.5, 0, 0.3726], ["Au", "4h", 0, 0.1964, 0.5], ["Au", "4i", 0, 0, 0.2189], ["Zn", "8l", 0, 0.3104, 0.3271]], "relaxed_in": "r²SCAN", "starting_structure": "a guess, made by putting other elements into another crystal's structure, and relaxing or resizing it with learned potentials"}, "ground_state": {"method": "r²SCAN", "program": "dft", "energy_above_hull_meV_per_atom": 0, "magnetic_order": "none"}, "notes_on_the_results": {"notes": ["The plasma frequency is 5.14 eV along a, 3.99 along b and 3.85 along c, with a root mean square of 4.37. On their own k-mesh, these sums have 0.42 states per eV and atom at the Fermi level.", "The resistivity times λ is 12.7 × 10⁻¹⁶ Ω m² along a, 20.5 along b and 20.7 along c, with a harmonic mean of 17.1.", "The remaining notes are on the crystal's structure and ground state.", "Learned potentials relaxed some other structures of this formula and put them higher, and DFT didn't calculate them, so one may still be lower."]}, "run_times": {"this_property": ["r²SCAN single point with band energies, 7 runs (11 atoms, 192 k-points): from 8 s (bands at 77 k-points) to 34 s (bands at 320 k-points) on 16 vCPUs (AMD EPYC), summing to 2.9 min.", "BoltzTraP2, band interpolation and Boltzmann transport, 4 runs (11 atoms, 6 bands): from 5 s (77 irreducible k-points) to 8 s (1,104 irreducible k-points) on 4 vCPUs (AMD EPYC), summing to 25 s.", "Together these used 49 vCPU-minutes."]}}